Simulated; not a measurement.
{"formula": "GaAsO3", "space_group": "Pcca", "property": "band gap", "method": {"name": "HSE06, without phonons or spin–orbit coupling, but for the values that name the coupling", "program": "dft", "known_error": "In our tests on 31 oxides and halides of Zn, Cd, Ga, In, Ge, Sn or Sb, HSE06's gap was nearly always narrower than the measured one, by 0.55 eV on average."}, "notes": ["Coordinates of k are in the reciprocal axes of the conventional cell."], "structure": {"cell": {"a": 5.232, "b": 4.862, "c": 9.943}, "sites": [["Ga", "4d", 0.25, 0, 0.1479], ["As", "4e", 0.25, 0.5, 0.4184], ["O", "4c", 0, 0.1463, 0.25], ["O", "8f", 0.0933, 0.2779, 0.5422]], "relaxed_in": "r²SCAN", "starting_structure": "a guess, made by putting other elements into another crystal's structure, and relaxing or resizing it with learned potentials"}, "values": {"band_gap_eV": 3.25, "gap_type": "direct", "valence_top_at": "zone-boundary point k = (0, 0.5, 0)", "conduction_bottom_at": "zone-boundary point k = (0, 0.5, 0)", "least_direct_gap_eV": 3.25, "band_gap_with_spin_orbit_eV": 3.24}, "ground_state": {"method": "r²SCAN", "program": "dft", "energy_above_hull_meV_per_atom": 128, "band_gap_eV": 2.37, "magnetic_order": "none"}, "notes_on_the_results": {"notes": ["The gap with spin–orbit coupling is HSE06's, less the 0.01 eV that the coupling takes from the gap in r²SCAN on this structure."]}, "run_times": {"this_property": ["HSE06 single point with band energies (20 atoms, 75 k-points, bands at 5 k-points): 27 s on 16 vCPUs (AMD EPYC).", "r²SCAN+SOC single point with band energies (20 atoms, 48 k-points, with a search for the band edges over many further k-points): 15 s on 16 vCPUs (AMD EPYC).", "Together these used 11 vCPU-minutes.", "Of these, the runs added for a study of the band edges with spin–orbit coupling (methods run: r²SCAN+SOC) used 4.0 vCPU-minutes.", "A calculation may also rest on runs that weren't added for it."]}}